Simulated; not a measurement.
{"material": "Fd-3m C(100) on Cmc2₁ Si₂N₂O(110)", "family": "junctions of semiconductors and insulators", "design": {"substrate": "Si2N2O", "film": "C", "fit": 1}, "method": "One abrupt interface between two stoichiometric slabs in vacuum, at 0 K, with the film strained to the substrate. Indices are on the axes of each space group's standard setting. Each crystal was relaxed beforehand in r²SCAN+rVV10 in VASP. The learned potential PET-MAD ranked its faces and endings, and with D3 chose the arrangement, and but for magnetic metals and some other magnets set the film's thinning and inner displacements and each slab's far face, which DFT holds as they are. r²SCAN+rVV10 in our DFT code (PAW, 480 eV, dipole correction) relaxed up to 6 Å on each side of the interface, and the same atoms of each slab alone, for up to three pairs of endings. The values are those of the pair with the highest work of separation less the cost of its two cuts, which is the potential's less what the bare slabs gain in DFT. Band edges are those of the unstrained bulk crystals in HSE06, plus any spin–orbit shift from r²SCAN in VASP, lined up by the atoms' potentials in each slab's middle, and followed to the interface along any field there.", "check_against_measurements": {"summary": "The valence offsets were compared with published measurements on 103 pairs, whatever face was measured, and the conduction offsets on 40, many of them derived from measured gaps. They were 0.91 and 0.93 eV off (root mean square). Half of the valence offsets were within 0.38 eV, but 19 missed by over 1 eV, and the worst by 3.9 eV. Sorted afterwards, those with a face that is said to be made neutral by a partly filled plane, or with a warning of a field, did no better than predicting no change, and those with a gap of over 6 eV were about 1.2 eV off. The work and the dipole are unchecked. About a fifth of the library was added after this comparison: most of its magnets, ordered alloys and semimetals, every crystal of over 24 atoms, and those with Pr, Nd or a noble gas.", "properties": {"valence offset": {"bar": "missed, with a mean error in a change of 0.92 eV, against a bar of 0.35 and 1.76 for predicting no change", "least_change_taken_as_resolved": "0.95 eV"}, "conduction offset": {"bar": "missed, with a mean error in a change of 0.70 eV, against a bar of 0.35 and 1.42 for predicting no change", "least_change_taken_as_resolved": "0.95 eV"}}}, "known_limit": "Our DFT code often warns that a k-mesh, which is shifted off Γ, lacks the crystal's symmetry. For 107 bulk crystals with that warning, the HSE06 gaps were within 0.1 eV of VASP's. Its effect on the slabs is untested.", "warnings": ["Nothing tests how far the two crystals would react in time, or whether this interface could be grown. Other faces, endings or oxygen contents can give very different values."], "caution": "Some of these results are doubtful; see the notes after them.", "substrate": {"formula": "Si2N2O", "space_group": "Cmc2_1", "lattice_lengths_A": [8.874, 5.489, 4.849], "face": "(110)", "cells_in_the_ending": 1, "outer_planes_before_relaxing": "SiN, O at 0.6 Å, N at 1.2 Å, Si₂ at 1.6 Å", "on_the_relaxed_bare_face": "each element's outermost atom lies at a depth of 0.0 Å for N, 0.4 Å for Si and 0.5 Å for O", "hse06_gap_eV": 6.65, "r2scan_rvv10_gap_without_spin_orbit_coupling_eV": 5.54, "spin_orbit_coupling_included": false, "bare_ionisation_energy_eV": 7.83, "bare_electron_affinity_eV": 1.18}, "film": {"formula": "C", "space_group": "Fd-3m", "lattice_lengths_A": [3.559, 3.559, 3.559], "face": "(100)", "cells_in_the_ending": 1, "outer_planes_before_relaxing": "C, C at 0.9 Å, C at 1.8 Å, C at 2.7 Å", "note": "The lattice lengths are the unstrained crystal's, and the bare levels the strained film's.", "hse06_gap_eV": 5.3, "r2scan_rvv10_gap_without_spin_orbit_coupling_eV": 4.34, "spin_orbit_coupling_included": false, "bare_ionisation_energy_eV": 6.84, "bare_electron_affinity_eV": 1.54}, "fit": "4 cells of C(100) on 1 of Si₂N₂O(110), with [01-1] along [001], in 25.3 Å² and 112 atoms; the film is strained by +3.7% and −3.7% in the plane and +0.1% along its normal", "values": {"valence_offset_eV": 1.13, "conduction_offset_eV": -0.21, "work_of_separation_J_per_m2": 2.81, "shortest_distance_across_A": 1.49, "interface_dipole_eV": 0.15, "alignment": "straddling (type I), with the lower conduction edge in C and the higher valence edge in C"}, "standard_errors": {}, "definitions": {"valence_offset_eV": "The film's valence edge less the substrate's.", "conduction_offset_eV": "The film's conduction edge less the substrate's.", "work_of_separation_J_per_m2": "The energy to part the interface into two relaxed slabs, with the film still strained.", "shortest_distance_across_A": "The shortest distance between an atom of the substrate and one of the film.", "interface_dipole_eV": "How far joining raises the film's levels against the substrate's, from where a common vacuum level puts them."}, "search": ["the learned potential PET-MAD, with D3's dispersion, relaxed 32 placings, and has a work of separation of 2.44 J/m² for this one", "Si₂N₂O ends, before relaxing and in one cell of its face, in SiN, O at 0.6 Å, N at 1.2 Å, Si₂ at 1.6 Å", "C ends, before relaxing and in one cell of its face, in C, C at 0.9 Å, C at 1.8 Å, C at 2.7 Å", "the far face of C, away from the interface, is capped with hydrogen, which the count of atoms includes"], "other_endings": [], "bonding": "shortest distance across 1.49 Å (C–N, the film's atom first); contacts within 1.17 times their covalent radii and 0.7 Å of both atoms' shortest: C–N 4.0 per nm² at 1.49 Å, C–Si 4.0 per nm² at 1.86 Å", "structure": {"cell_A": [[4.849, 0.0, 0.0], [0.0, 5.217, 0.0], [0.0, 0.0, 46.08]], "symbols": "N Si O N Si Si N O Si N N Si O N Si Si N O Si N N Si O N Si Si N O Si N N Si O N Si Si N O Si N C C C C C C C C C C C C C C C C H H C C C C C C C C C C C C C C C C H H C C C C C C C C C C C C C C C C H H C C C C C C C C C C C C C C C C H H", "substrate_atoms": 40, "positions_from_the_learned_potential_A": [[0.73, 2.26, 6.63], [2.23, 2.62, 7.04], [2.81, 4.1, 7.15], [3.18, 1.46, 7.78], [0.03, 1.68, 8.03], [2.43, 0.01, 8.3], [0.75, 0.19, 8.59], [0.22, 2.77, 9.26], [4.85, 4.31, 9.71], [3.17, 4.71, 9.77], [0.75, 4.51, 11.25], [2.42, 4.88, 11.31], [2.68, 1.17, 11.84], [3.17, 3.77, 12.4], [4.85, 4.01, 12.72], [2.42, 2.33, 12.96], [0.75, 2.56, 13.27], [0.25, 5.16, 13.83], [4.85, 1.45, 14.37], [3.17, 1.84, 14.43], [0.75, 1.61, 15.91], [2.42, 1.99, 15.98], [2.68, 3.5, 16.51], [3.17, 0.89, 17.07], [4.85, 1.12, 17.39], [2.42, 4.66, 17.63], [0.75, 4.89, 17.94], [0.25, 2.27, 18.5], [4.85, 3.78, 19.03], [3.17, 4.16, 19.11], [0.75, 3.95, 20.56], [2.43, 4.3, 20.65], [2.74, 0.58, 21.21], [3.16, 3.18, 21.77], [4.84, 3.42, 22.02], [2.41, 1.72, 22.32], [0.71, 1.93, 22.47], [0.35, 4.55, 23.14], [4.82, 0.85, 23.56], [3.12, 1.07, 23.78], [2.88, 2.4, 38.47], [1.66, 2.24, 37.63], [1.66, 0.94, 36.73], [2.88, 0.95, 35.84], [2.87, 2.25, 34.96], [1.66, 2.25, 34.07], [1.66, 0.95, 33.18], [2.87, 0.95, 32.29], [2.87, 2.25, 31.4], [1.66, 2.25, 30.51], [1.66, 0.95, 29.62], [2.87, 0.93, 28.73], [2.87, 2.26, 27.91], [1.67, 2.22, 27.05], [1.68, 1.07, 26.01], [2.9, 1.52, 25.18], [2.87, 3.39, 38.78], [2.88, 1.93, 39.45], [0.45, 2.4, 38.47], [4.09, 2.24, 37.63], [4.09, 0.94, 36.73], [0.45, 0.95, 35.84], [0.45, 2.25, 34.96], [4.09, 2.25, 34.07], [4.09, 0.95, 33.18], [0.45, 0.95, 32.29], [0.45, 2.25, 31.4], [4.09, 2.25, 30.51], [4.09, 0.95, 29.62], [0.45, 0.93, 28.73], [0.45, 2.25, 27.9], [4.08, 2.23, 27.08], [4.08, 1.09, 26.08], [0.44, 1.43, 25.25], [0.44, 3.39, 38.78], [0.46, 1.93, 39.45], [2.88, 5.0, 38.47], [1.66, 4.85, 37.63], [1.66, 3.55, 36.73], [2.88, 3.55, 35.84], [2.87, 4.86, 34.96], [1.66, 4.86, 34.07], [1.66, 3.55, 33.18], [2.87, 3.55, 32.29], [2.87, 4.86, 31.4], [1.66, 4.86, 30.51], [1.66, 3.55, 29.62], [2.87, 3.56, 28.73], [2.87, 4.86, 27.78], [1.66, 4.87, 26.84], [1.66, 3.5, 26.01], [2.87, 3.08, 25.34], [2.87, 0.78, 38.78], [2.88, 4.54, 39.45], [0.45, 5.0, 38.47], [4.09, 4.85, 37.63], [4.09, 3.55, 36.73], [0.45, 3.55, 35.84], [0.45, 4.86, 34.96], [4.09, 4.86, 34.07], [4.09, 3.55, 33.18], [0.45, 3.55, 32.29], [0.45, 4.86, 31.4], [4.09, 4.86, 30.51], [4.09, 3.55, 29.62], [0.45, 3.56, 28.73], [0.45, 4.87, 27.77], [4.08, 4.87, 26.86], [4.08, 3.52, 26.01], [0.44, 3.02, 25.39], [0.44, 0.78, 38.78], [0.46, 4.54, 39.45]], "relaxed_positions_A": [[0.73, 2.26, 6.63], [2.23, 2.62, 7.04], [2.81, 4.1, 7.15], [3.18, 1.46, 7.78], [0.03, 1.68, 8.03], [2.43, 0.01, 8.3], [0.75, 0.19, 8.59], [0.22, 2.77, 9.26], [4.85, 4.31, 9.71], [3.17, 4.71, 9.77], [0.75, 4.51, 11.25], [2.42, 4.88, 11.31], [2.68, 1.17, 11.84], [3.17, 3.77, 12.4], [4.85, 4.01, 12.72], [2.42, 2.33, 12.96], [0.75, 2.56, 13.27], [0.25, 5.16, 13.83], [4.85, 1.45, 14.37], [3.17, 1.84, 14.43], [0.75, 1.61, 15.91], [2.42, 1.99, 15.98], [2.68, 3.5, 16.51], [3.17, 0.89, 17.07], [4.85, 1.12, 17.39], [2.42, 4.66, 17.63], [0.75, 4.89, 17.94], [0.25, 2.27, 18.5], [4.84, 3.79, 19.03], [3.17, 4.16, 19.11], [0.74, 3.95, 20.57], [2.43, 4.3, 20.66], [2.75, 0.57, 21.22], [3.16, 3.18, 21.76], [4.84, 3.41, 22.02], [2.41, 1.72, 22.33], [0.72, 1.92, 22.48], [0.34, 4.53, 23.16], [4.83, 0.83, 23.58], [3.12, 1.08, 23.79], [2.88, 2.4, 38.5], [1.66, 2.25, 37.65], [1.66, 0.94, 36.75], [2.88, 0.95, 35.87], [2.88, 2.25, 34.98], [1.66, 2.25, 34.09], [1.66, 0.95, 33.2], [2.87, 0.95, 32.31], [2.87, 2.25, 31.42], [1.66, 2.25, 30.53], [1.66, 0.95, 29.64], [2.87, 0.93, 28.75], [2.87, 2.26, 27.93], [1.67, 2.21, 27.06], [1.68, 1.05, 26.03], [2.9, 1.51, 25.2], [2.87, 3.39, 38.8], [2.88, 1.93, 39.48], [0.45, 2.4, 38.5], [4.09, 2.25, 37.65], [4.09, 0.94, 36.75], [0.45, 0.95, 35.87], [0.45, 2.25, 34.98], [4.09, 2.25, 34.09], [4.09, 0.95, 33.2], [0.45, 0.95, 32.31], [0.45, 2.25, 31.42], [4.09, 2.25, 30.53], [4.09, 0.95, 29.64], [0.45, 0.93, 28.75], [0.45, 2.25, 27.92], [4.08, 2.23, 27.1], [4.08, 1.07, 26.1], [0.44, 1.42, 25.28], [0.45, 3.39, 38.8], [0.46, 1.93, 39.48], [2.88, 5.01, 38.5], [1.66, 4.85, 37.65], [1.66, 3.55, 36.75], [2.88, 3.56, 35.87], [2.88, 4.86, 34.98], [1.66, 4.86, 34.09], [1.66, 3.56, 33.2], [2.87, 3.56, 32.31], [2.87, 4.86, 31.42], [1.66, 4.86, 30.53], [1.66, 3.56, 29.64], [2.87, 3.57, 28.75], [2.87, 4.86, 27.8], [1.66, 4.87, 26.85], [1.67, 3.51, 26.02], [2.88, 3.09, 25.33], [2.87, 0.78, 38.8], [2.88, 4.54, 39.48], [0.45, 5.01, 38.5], [4.09, 4.85, 37.65], [4.09, 3.55, 36.75], [0.45, 3.56, 35.87], [0.45, 4.86, 34.98], [4.09, 4.86, 34.09], [4.09, 3.56, 33.2], [0.45, 3.56, 32.31], [0.45, 4.86, 31.42], [4.09, 4.86, 30.53], [4.09, 3.56, 29.64], [0.45, 3.56, 28.75], [0.45, 4.87, 27.79], [4.08, 4.88, 26.88], [4.08, 3.49, 26.07], [0.44, 3.02, 25.44], [0.45, 0.78, 38.8], [0.46, 4.54, 39.48]], "largest_force_eV_per_A": 0.108}, "notes_on_the_results": {"warnings": ["Alone, the slab of C has states deep in its gap, as a face that isn't fully reconstructed does. Its bare levels, the dipole and the work may therefore be far from a real surface's, and so may the line-up where the crystals hardly bond."]}, "run_times": ["structure search with the learned potential PET-MAD and D3 (112 atoms): 509 s on 16 vCPUs (Intel Xeon).", "r²SCAN+rVV10 potentials and edges of a bulk crystal in our DFT code, 2 runs (2 to 10 atoms): 7 to 12 s each on 16 vCPUs (AMD EPYC).", "HSE06 band edges of a bulk crystal in our DFT code, 2 runs (2 to 10 atoms): 4 to 7 s each on 16 vCPUs (AMD EPYC).", "r²SCAN+rVV10 relaxation of a slab in our DFT code, 3 runs (40 to 112 atoms): 17 to 420 s each on 16 vCPUs (AMD EPYC).", "r²SCAN+rVV10 single point of a slab in our DFT code, 3 runs (40 to 112 atoms): 18 to 42 s each on 16 vCPUs (AMD EPYC, Intel Xeon)."]}